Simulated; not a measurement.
{"property": "how strain changes a point defect's energies", "host": "β-Si3N4", "formula": "Si3N4", "defect": "Sc on a site of Si", "symbol": "Sc_Si", "method": "Plane-wave PAW DFT, in a supercell of 168 sites with one k-point away from Γ, Gaussian smearing of 0.01 eV and no symmetry, at 0 K and without vibrations, dispersion or spin–orbit coupling. Each charge starts from its own lowest site, structure and spin, which a search of many sites, rebonded shapes and random moves had found in r²SCAN and HSE06, without strain. HSE06 relaxed the atoms to 0.005 eV/Å without strain, and to 0.01 at each strain of the series. DD-r²SCAN and r²SCAN each moved the atoms again, without strain. Each method has its own lattice and elastic constants, and its cutoff's middle is 510 eV in HSE06, 570 eV in DD-r²SCAN and 570 eV in r²SCAN. DD-r²SCAN is a dielectric-dependent global hybrid on r²SCAN, whose 24.8% of exact exchange is the inverse of r²SCAN's optical permittivity. Each relaxed cell was searched for lower electronic states, with an open shell's net spin held. A strained one starts from the unstrained structure and magnetic order, so another form may come lower under strain. Dipoles come from the stress less the perfect supercell's, averaged over the defect's own symmetry. Charged formation energies have Kumagai and Oba's correction, with r²SCAN's static permittivity and its slope in the strain. Their dipoles take the band edge's own slope, in place of the program's estimated offset.", "known_error": "Against measurements, and as a share of their mean size, HSE06 missed the volumes of 12 dopants in Si, Ge, GaAs and diamond by 20% on average, the pressure shifts of 16 levels in Si, Ge, GaAs and InP by 19%, and the traceless dipoles of 6 defects in Si and diamond by 26%, with every clear sign right. Most of those levels' shifts are largely the band's own. No other host was checked, and so no oxide or nitride.", "definitions": "Strain and stress are positive in tension. The conventional cell's a lies along x and its b in the plane of x and y, and tensors are listed as xx, yy, zz, yz, xz and xy. The elastic dipole is minus the formation energy's slope in the strain, with the atoms' chemical potentials fixed. The relaxation volume is that energy's slope in the pressure, where 1 Å³ is 6.24 meV/GPa. It's the crystal's change of volume at a fixed number of sites. An atom's listed neighbours are only its nearest, and may leave out bonds that are over about a tenth longer. A charged defect's values depend on where its electrons go, and have the Fermi level tied to the valence band's top unless they name the conduction band. Where a strain splits either edge, dipoles and slopes take its mean, while the series takes the highest valence state and the lowest conduction one. Under biaxial strain the crystal is a film on the named plane with a free face, and under uniaxial stress a bar along the named direction with free sides, both by linear elasticity. Slopes are for the printed orientation under each equivalent plane or direction. The series takes at each sign the one that lowers the energy most, as if the defect could turn. Each charge is oriented and turned by itself, so the difference of two charges' printed slopes needn't be a level's. The values hold only for the printed form and its copies under the host's symmetry. Any form on an unlike site or along an unlike bond wasn't strained, though it can lie close in energy and have slopes of the other sign.", "notes": ["All the methods share a supercell and k-point that needn't have the host's symmetry. Where an unpaired electron has nearly equal orbitals to choose from, that can pick one or turn the dipole."], "host_crystal": {"space_group": "P6_3/m", "a_b_c_Å": {"HSE06": [7.598, 7.598, 2.903], "DD-r²SCAN": [7.566, 7.566, 2.892], "r²SCAN": [7.605, 7.605, 2.906]}, "volume_per_atom_Å3": {"HSE06": 10.36, "DD-r²SCAN": 10.24, "r²SCAN": 10.4}, "bulk_modulus_GPa": {"HSE06": 257, "DD-r²SCAN": 269, "r²SCAN": 254}, "elastic_constants_in_HSE06_GPa": {"C11": 439, "C12": 199, "C13": 116, "C33": 571, "C44": 109, "C66": 120}, "band_gap_eV": {"HSE06": 5.78, "DD-r²SCAN": 7.01, "r²SCAN": 4.99}, "gap_under_pressure_meV_per_GPa": {"HSE06": 13.8, "DD-r²SCAN": 14.1, "r²SCAN": 14.4}, "dipole_to_add_per_unit_charge_for_the_conduction_band_in_HSE06_eV": [-4.3, -4.3, 21.1, 0.0, 0.0, 0.0]}, "states": [{"charge": 0, "net_spin_μB": 1, "structure_in_HSE06": {"point_group_within_0.04_Å": "m", "in_words": "One Sc has 4 N at 1.97 to 2.06 Å, and lies on a site of Si, which in the perfect crystal has 4 neighbours at a mean 1.73 Å. The host's other largest moves are N by 0.30 Å and N by 0.30 Å. The largest moments, in μB, are 0.58 on N.", "nearest_atoms_Å": ["Sc 0.00 0.00 0.00", "N -0.04 0.98 -1.70", "N -0.05 0.98 1.70", "N -1.55 -1.24 0.00", "N 1.55 -1.35 0.00"]}, "Bader_charges_and_volumes_in_HSE06": "Sc +1.97 e and 8.9 Å³; the perfect host's N -2.39 e and 15.7 Å³; the perfect host's Si +3.19 e and 3.2 Å³", "elastic_dipole_eV": {"HSE06": [16.6, 22.9, 19.0, 0.0, 0.0, -3.2], "DD-r²SCAN": [17.1, 24.0, 20.4, 0.0, 0.0, -3.3], "r²SCAN": [16.1, 22.2, 19.5, 0.0, 0.0, -3.1]}, "relaxation_volume_Å3": {"HSE06": 12.2, "DD-r²SCAN": 12.2, "r²SCAN": 12.2}, "slopes_of_the_formation_energy": {"meV_per_%_of_biaxial_strain": {"(0 0 1)": {"HSE06": -318, "DD-r²SCAN": -329, "r²SCAN": -305}}, "meV_per_%_of_strain_under_uniaxial_stress": {"[1 0 0]": {"HSE06": -46, "DD-r²SCAN": -46, "r²SCAN": -45}, "[1 1 0]": {"HSE06": -75, "DD-r²SCAN": -78, "r²SCAN": -72}, "[0 1 0]": {"HSE06": -154, "DD-r²SCAN": -160, "r²SCAN": -148}}}}, {"charge": -1, "net_spin_μB": 0, "structure_in_HSE06": {"point_group_within_0.1_Å": "m", "in_words": "One Sc has 4 N at 1.98 to 2.00 Å, and lies on a site of Si, which in the perfect crystal has 4 neighbours at a mean 1.73 Å. The host's other largest moves are N by 0.31 Å and N by 0.31 Å.", "nearest_atoms_Å": ["Sc 0.00 0.00 0.00", "N 1.49 -1.31 0.00", "N -0.08 1.00 -1.71", "N -0.08 1.00 1.71", "N -1.60 -1.20 0.00"]}, "Bader_charges_and_volumes_in_HSE06": "Sc +1.97 e and 8.8 Å³", "elastic_dipole_eV": {"HSE06": [14.4, 19.7, 24.2, 0.0, 0.0, -2.6], "DD-r²SCAN": [15.0, 20.6, 25.4, 0.0, 0.0, -2.8], "r²SCAN": [14.4, 19.7, 24.1, 0.0, 0.0, -2.7]}, "relaxation_volume_Å3": {"HSE06": 12.0, "DD-r²SCAN": 12.0, "r²SCAN": 12.1}, "relaxation_volume_with_the_Fermi_level_at_the_conduction_band_Å3": {"HSE06": 9.8, "DD-r²SCAN": 9.7, "r²SCAN": 9.8}, "slopes_of_the_formation_energy": {"meV_per_%_of_biaxial_strain": {"(0 0 1)": {"HSE06": -243, "DD-r²SCAN": -254, "r²SCAN": -244}}, "meV_per_%_of_strain_under_uniaxial_stress": {"[1 0 0]": {"HSE06": -33, "DD-r²SCAN": -34, "r²SCAN": -33}, "[1 1 0]": {"HSE06": -56, "DD-r²SCAN": -59, "r²SCAN": -57}, "[0 1 0]": {"HSE06": -121, "DD-r²SCAN": -127, "r²SCAN": -123}}}}], "levels": [{"transition": "(0/-1)", "above_the_valence_band_eV": {"HSE06": 0.59, "DD-r²SCAN": 1.14, "r²SCAN": 0.16}, "growth_of_its_distance_from_the_valence_band_meV_per_GPa": {"HSE06": -1, "DD-r²SCAN": -1, "r²SCAN": 0}, "growth_of_its_distance_from_the_conduction_band_meV_per_GPa": {"HSE06": 15, "DD-r²SCAN": 15, "r²SCAN": 15}}], "agreement_of_the_methods": "Each of the defect's volumes and slopes has 3 methods. Of the 12 that aren't close to zero, they agree on every sign, and their range is a median 4% of the largest size.", "series_in_HSE06": {"hydrostatic_pressure": {"volume_change_%": [-1.5, 0.0, 1.5], "pressure_GPa": [3.96, 0.0, -3.74], "band_gap_eV": [5.837, 5.784, 5.731], "charge_0": {"change_in_formation_energy_meV": [293, 0, -292], "mean_distance_from_Sc_to_its_4_nearest_N_Å": [1.985, 1.994, 2.003]}, "charge_-1": {"change_in_formation_energy_meV": [291, 0, -289], "mean_distance_from_Sc_to_its_4_nearest_N_Å": [1.979, 1.988, 1.997]}, "(0/-1)_above_the_valence_band_eV": [0.587, 0.59, 0.593]}, "biaxial_strain_on_(0 0 1)": {"strain_%": [-2.0, -1.0, 0.0, 1.0, 2.0], "stress_GPa": [-12.24, -6.02, 0.0, 5.8, 11.34], "volume_change_per_unit_strain": 1.59, "band_gap_eV": [5.433, 5.61, 5.784, 5.918, 5.763], "rise_of_the_valence_top_beyond_its_mean_slope_meV": [2, 1, 0, 1, 4], "charge_0": {"change_in_formation_energy_meV": [581, 305, 0, -329, -678], "mean_distance_from_Sc_to_its_4_nearest_N_Å": [1.979, 1.986, 1.994, 2.002, 2.01]}, "charge_-1": {"change_in_formation_energy_meV": [445, 234, 0, -253, -523], "mean_distance_from_Sc_to_its_4_nearest_N_Å": [1.972, 1.979, 1.988, 1.997, 2.006]}, "(0/-1)_above_the_valence_band_eV": [0.454, 0.519, 0.59, 0.666, 0.745]}, "uniaxial_stress_along_[1 0 0]_unless_another_is_named": {"strain_%": [-1.0, 0.0, 1.0], "stress_GPa": [-3.38, 0.0, 3.43], "volume_change_per_unit_strain": 0.46, "band_gap_eV": [5.732, 5.784, 5.831], "charge_0": {"direction": ["[1 0 0]", null, "[0 1 0]"], "change_in_formation_energy_meV": [40, 0, -161], "mean_distance_from_Sc_to_its_4_nearest_N_Å": [1.993, 1.994, 1.998]}, "charge_-1": {"direction": ["[1 0 0]", null, "[0 1 0]"], "change_in_formation_energy_meV": [26, 0, -128], "mean_distance_from_Sc_to_its_4_nearest_N_Å": [1.986, 1.988, 1.993]}, "(0/-1)_above_the_valence_band_eV": [0.576, 0.59, 0.622]}}, "run_times": ["HSE06 relaxation and search for lower states of the perfect supercell, in the DFT code (168 atoms): 25 s on one H200.", "HSE06 relaxation and search for lower states, in the DFT code, 2 runs (168 atoms): 25 to 28 s each on one H100.", "HSE06 relaxations and searches for lower states under strain of the perfect supercell, in the DFT code, 4 runs (168 atoms): 36 to 72 s each on one H200.", "HSE06 relaxations and searches for lower states under strain, in the DFT code, 2 runs (168 atoms): 175 to 239 s each on one H100.", "DD-r²SCAN relaxation and search for lower states of the perfect supercell, in the DFT code (168 atoms): 33 s on one H100.", "DD-r²SCAN relaxation and search for lower states, in the DFT code, 2 runs (168 atoms): 35 to 38 s each on one H100.", "r²SCAN relaxation and search for lower states of the perfect supercell, in the DFT code (168 atoms): 95 s on 8 vCPUs (AMD EPYC).", "r²SCAN relaxation and search for lower states, in the DFT code, 2 runs (168 atoms): 134 to 135 s each on 8 vCPUs (AMD EPYC)."]}